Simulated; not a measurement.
{"step": "AlH2* → AlH* + H*", "face": "Ni₂Al₃(10-11)", "method": "r²SCAN+rVV10 single points in two plane-wave PAW programs, our DFT code and VASP 6.6.1 (at 600 eV, mostly on its GW or hard potentials, with real-space projectors and from a rough start in RPBE), on a saddle and the minima on its two sides, as rev-vdW-DF2 made them from a learned potential's path. They share the slab of 90 atoms, the k-mesh and the smearing. Both values are without spin, so that they can be compared. rev-vdW-DF2 found no moment at the saddle, though r²SCAN may have a lower, magnetic state. The minima needn't be the lowest states of the reactants and products, and a star marks what is adsorbed. This tests the programs, and says nothing of the functional's own error.", "bonded": {"before": "Al to 4 Al; H to 1 Al", "top": "Al to 4 Al; H to 1 Al", "after": "Al to 4 Al; H to 2 Al"}, "top_above_the_minimum_before_it_eV": {"our DFT code": 0.26, "VASP": 0.268, "difference": "0.008 eV, 3.0% of their mean size"}, "top_above_the_minimum_after_it_eV": {"our DFT code": 0.232, "VASP": 0.235, "difference": "0.003 eV, 1.3% of their mean size"}, "run_times": ["r²SCAN+rVV10 single point on a slab in our DFT code, with a search for lower electronic states, 3 runs (93 atoms): 129 to 243 s each on 16 vCPUs (AMD EPYC, Intel Xeon)."]}